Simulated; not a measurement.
{"subject": "Segregation of Zr to the Σ5 (310)[001] symmetric tilt boundary of Al (fcc)", "series": ["Guests at the Σ5 (310)[001] symmetric tilt boundary of Al (fcc), in which the guest changes", "Zr at the grain boundaries of Al (fcc), in which the boundary changes", "Zr at the Σ5 (310)[001] symmetric tilt boundary of fcc metals, in which the host changes"], "method": "Plane-wave PAW r²SCAN in our DFT code, at a cutoff of 300 eV, with no spin–orbit coupling, zero-point energy or entropy. The periodic cell has 176 sites and one guest for every 1.01 nm² of the boundary, 10.2 Å from its images. Its size is fixed, and its second boundary, whose atoms are held, is 14.3 Å away. The learned potential PET-MAD proposed forms at the boundary from 22 starts. r²SCAN relaxed 6 of those forms, mostly the likeliest to be lowest. The perfect crystal, in a cell of 256 sites, was searched likewise. The starts had the guest both on sites and in holes, and an atom that it replaces goes to the perfect crystal. A guest beside a vacancy wasn't tried, and a large one may lie lower there. Relaxations ran to 0.015 eV/Å, looser than the program's default, on 4 k-points with a Gaussian smearing of 0.25 eV. Each energy is a single point on 19 k-points, at a smearing of 0.15 eV, with a search for lower electronic states, extrapolated to no smearing. In those the program solves a few k-points and interpolates to the rest, which isn't its default, and the search's trials take a coarser mesh. The other cells' meshes are about as dense. The other methods are such single points on r²SCAN's lowest structures, scaled to their own volume of Al: PBEsol (300 eV, lengths × 1.0048) and RPBE (300 eV, lengths × 1.0177). Neighbours are an element's atoms up to 1.25 times as far as its nearest. A Bader charge is left out where the program warned that the basins are ill-defined. A segregation energy is a form's energy less that of the guest's lowest form in the perfect crystal, so a negative one means that the boundary binds it. Whether the guest would dissolve or precipitate isn't tested.", "known_errors": "In our tests on 14 cases in metals, twice the area moved the lowest segregation energy by 0.04 eV on average (6% of the mean size, and at most 0.20 eV), and the change in the work of separation by 0.05 eV on average (5% of the mean size, and at most 0.39 eV). Harder searches on other potentials found a form over 0.05 eV lower, in the bulk or at the boundary, in none of 40 random cases, and on the faces in 1 of 40.", "lab_check": "This sort missed its lab check, of segregation energies in metals. Differences between guests' enthalpies in one metal were off by 0.43 eV, or 139% of their measured size. The median of three of our higher-energy boundaries stood for a polycrystal. Ours is the lowest site's energy at 0 K, while a measurement is made hot, and averages over many sites.", "clean_boundary": {"method": "r²SCAN", "crystal": "fcc", "sigma": 5, "disorientation_deg": 36.87, "energy_J_m2": 0.631, "excess_volume_A": 0.43, "work_of_separation_J_m2": 1.7, "roomiest_hole_radius_A": 2.3, "roomiest_hole_radius_in_the_bulk_A": 2.0, "repeat_in_coincidence_cells": 1, "found_by": "A search of 11,416 trials on interatomic potentials, ranked by the learned PET-MAD, varied the grains' slide, the boundary's number of atoms and its repeat, at the crystal's composition. r²SCAN relaxed the lowest candidates, and this is the lowest of those that ended soundly, or the simplest that ties with it."}, "doubts": ["Some of these results are doubtful; see the notes after them."], "in_the_perfect_crystal": [{"form": "in place of Al", "r²SCAN": {"site_without_the_guest": {"neighbours": "12 Al at a mean 2.82 Å", "Voronoi_volume_A3": 15.9}, "guest_to_neighbours_A": {"Al": [2.86, 2.86, 2.86, 2.86, 2.86, 2.86, 2.86, 2.86, 2.86, 2.86, 2.87, 2.87]}, "guest_Voronoi_volume_A3": 16.6, "largest_move_of_the_host_A": 0.04, "guest_Bader_charge_e": 0.77}}], "at_the_boundary": [{"form": "in place of Al, on the plane (the roomiest site)", "such_places_per_nm2": 3.96, "r²SCAN": {"site_without_the_guest": {"neighbours": "14 Al at a mean 3.08 Å", "Voronoi_volume_A3": 19.9}, "guest_to_neighbours_A": {"Al": [2.9, 2.91, 3.05, 3.06, 3.06, 3.06, 3.06, 3.06, 3.13, 3.13, 3.13, 3.14, 3.22, 3.23]}, "guest_Voronoi_volume_A3": 20.1, "largest_move_of_the_host_A": 0.12, "segregation_energy_eV": -0.72}}, {"form": "in place of Al, 3.0 Å from the plane", "such_places_per_nm2": 7.93, "r²SCAN": {"site_without_the_guest": {"neighbours": "12 Al at a mean 2.85 Å", "Voronoi_volume_A3": 16.3}, "guest_to_neighbours_A": {"Al": [2.8, 2.81, 2.85, 2.85, 2.85, 2.88, 2.89, 2.9, 2.9, 2.91, 2.92, 3.09]}, "guest_Voronoi_volume_A3": 17.0, "largest_move_of_the_host_A": 0.14, "guest_Bader_charge_e": 0.8, "segregation_energy_eV": -0.05}}, {"form": "in place of Al, 2.4 Å from the plane", "such_places_per_nm2": 7.93, "r²SCAN": {"site_without_the_guest": {"neighbours": "12 Al at a mean 2.87 Å", "Voronoi_volume_A3": 16.6}, "guest_to_neighbours_A": {"Al": [2.79, 2.81, 2.85, 2.85, 2.87, 2.88, 2.89, 2.89, 2.9, 2.92, 3.07, 3.07]}, "guest_Voronoi_volume_A3": 17.2, "largest_move_of_the_host_A": 0.12, "guest_Bader_charge_e": 0.82, "segregation_energy_eV": -0.01}}, {"form": "in place of Al, 1.3 Å from the plane", "such_places_per_nm2": 7.93, "r²SCAN": {"site_without_the_guest": {"neighbours": "11 Al at a mean 2.84 Å", "Voronoi_volume_A3": 17.2}, "guest_off_that_site_A": 0.68, "guest_to_neighbours_A": {"Al": [2.86, 2.87, 2.9, 2.91, 2.94, 3.05, 3.09, 3.1, 3.1, 3.11, 3.22, 3.3, 3.34, 3.35, 3.45]}, "guest_Voronoi_volume_A3": 19.3, "largest_move_of_the_host_A": 0.53, "guest_Bader_charge_e": 1.08, "segregation_energy_eV": 0.03}}, {"form": "in place of Al, 3.7 Å from the plane (the tightest site)", "such_places_per_nm2": 7.93, "r²SCAN": {"site_without_the_guest": {"neighbours": "12 Al at a mean 2.82 Å", "Voronoi_volume_A3": 15.9}, "guest_to_neighbours_A": {"Al": [2.81, 2.85, 2.85, 2.85, 2.86, 2.86, 2.89, 2.89, 2.89, 2.89, 2.9, 2.9]}, "guest_Voronoi_volume_A3": 16.7, "largest_move_of_the_host_A": 0.16, "segregation_energy_eV": 0.03}}, {"form": "in place of Al, 1.3 Å from the plane", "such_places_per_nm2": 7.93, "r²SCAN": {"site_without_the_guest": {"neighbours": "10 Al at a mean 2.79 Å", "Voronoi_volume_A3": 16.9}, "guest_to_neighbours_A": {"Al": [2.7, 2.8, 2.83, 2.86, 2.92, 2.92, 2.95, 2.97, 2.99, 3.01]}, "guest_Voronoi_volume_A3": 18.8, "largest_move_of_the_host_A": 0.5, "guest_Bader_charge_e": 0.85, "segregation_energy_eV": 0.4}}], "lowest_form": {"segregation_energy_eV": {"r²SCAN": -0.72, "PBEsol": -0.37, "RPBE": -0.37}, "agreement": "The methods agree on the sign. In r²SCAN, PBEsol and RPBE the boundary binds the guest. They span 0.35 eV, or 49% of the largest.", "second_code": "On the same structures and the relaxations' k-points, VASP's r²SCAN differs from our DFT code's by -0.009 eV, or 1.3% of the value."}, "cohesion": {"method": "The cell is parted at the weakest cut that was found for the clean boundary (others may be as weak) by 13 Å of vacuum, with a dipole correction, and relaxed. The change in the work of separation is the guest's energy on the faces less that in its lowest form at the boundary (Rice and Wang's measure), so a positive one strengthens it and a negative one embrittles it. This is ideal brittle parting, with no plasticity, and it matters only as far as the guest gathers there. r²SCAN relaxed 4 of the potential's forms on the faces.", "lab_check": "This sort passed its lab check, of the sign of a guest's effect on cohesion in metals. Most of those measurements are loose, and the size of the change is unchecked.", "with_the_guest_in_its_lowest_form_on_or_just_under_either_face": {"form": "in place of Al, 1.5 Å beneath the outermost plane of a face", "r²SCAN": {"site_without_the_guest": {"neighbours": "11 Al at a mean 2.81 Å", "Voronoi_volume_A3": 17.0}, "guest_off_that_site_A": 0.31, "guest_to_neighbours_A": {"Al": [2.84, 2.84, 2.88, 2.88, 2.88, 2.91, 2.96, 2.96, 3.01, 3.01, 3.04, 3.37]}, "guest_Voronoi_volume_A3": 19.8, "largest_move_of_the_host_A": 0.45, "change_in_work_function_eV": -0.04, "segregation_energy_eV": 0.16}, "change_in_work_of_separation_eV_per_guest": {"r²SCAN": 0.88, "PBEsol": 0.66, "RPBE": 0.65}, "at_this_coverage": {"r²SCAN": {"J_m2": 0.14, "percent_of_the_clean_work": 8.2}}, "agreement": "The methods agree on the sign. In r²SCAN, PBEsol and RPBE it raises the work of separation of the boundary. They span 0.23 eV, or 26% of the largest."}, "with_the_guest_left_where_that_cut_finds_it": {"form": "in place of Al, 0.4 Å beneath the outermost plane of a face, though open to the vacuum", "r²SCAN": {"site_without_the_guest": {"neighbours": "8 Al at a mean 2.82 Å"}, "guest_to_neighbours_A": {"Al": [2.85, 2.85, 2.87, 2.9, 2.9, 2.93, 2.94, 2.94]}, "largest_move_of_the_host_A": 0.21, "guest_Bader_charge_e": 0.89, "change_in_work_function_eV": -0.14, "segregation_energy_eV": 0.56}, "change_in_work_of_separation_eV_per_guest": {"r²SCAN": 1.28, "PBEsol": 1.17, "RPBE": 1.09}, "at_this_coverage": {"r²SCAN": {"J_m2": 0.2, "percent_of_the_clean_work": 12.0}}, "agreement": "The methods agree on the sign. In r²SCAN, PBEsol and RPBE it raises the work of this parting, which isn't the easiest. They span 0.19 eV, or 15% of the largest."}}, "structure": {"about": "The lowest form at the boundary, relaxed in r²SCAN, in Å, from the guest outwards. The boundary is normal to z.", "cell": [[7.989, 6.316, 0.0], [-7.989, 6.316, 0.0], [0.0, 0.0, 28.652]], "atoms": "Zr 0.00 0.00 0.00; Al -2.07 -2.04 0.00; Al 2.07 -2.04 0.00; Al -2.01 1.91 1.28; Al 2.01 1.91 1.28; Al -2.01 1.91 -1.29; Al 2.01 1.91 -1.29; Al 0.00 -2.49 1.77; Al 0.00 -2.49 -1.78; Al 1.99 -0.61 2.33; Al -2.00 -0.60 2.33; Al 2.00 -0.61 -2.34; Al -2.00 -0.61 -2.34; Al 0.00 1.22 2.98; Al 0.00 1.22 -2.99; Al -3.97 0.09 0.00; Al 3.98 0.08 0.00; Al 0.00 3.82 1.78; Al 0.00 3.82 -1.79; Al 0.00 -1.26 4.30; Al 0.00 -1.27 -4.31; Al -2.00 4.39 -0.01; Al 2.00 4.39 0.00; Al -1.98 -4.46 -1.30; Al 4.00 -2.49 1.82; Al 2.00 -4.46 1.29; Al -2.00 -4.46 1.29; Al -4.01 -2.49 1.82; Al 1.99 -4.47 -1.29; Al 4.00 -2.50 -1.82; Al -4.01 -2.50 -1.82; Al 3.99 1.24 3.02; Al -3.99 1.24 3.02; Al 4.00 1.24 -3.02; Al -4.00 1.24 -3.03; Al 1.99 -3.12 3.71; Al -2.00 -3.12 3.71; Al 1.99 -3.12 -3.71; Al -1.99 -3.13 -3.72; Al 1.97 3.17 3.72; Al -1.98 3.17 3.72; Al 1.98 3.17 -3.73; Al -1.98 3.17 -3.73; Al 1.98 0.62 4.92; Al -1.99 0.62 4.91; Al 1.98 0.62 -4.92; Al -1.99 0.62 -4.93; Al 0.00 -5.06 3.04; Al 0.00 -5.06 -3.06; Al 4.00 -1.25 4.30; Al 4.00 -1.26 -4.31; Al -4.01 -1.26 4.30; Al -4.01 -1.26 -4.31; Al -0.01 2.52 5.58; Al -0.01 2.52 -5.58; Al 0.00 -6.22 0.03; Al 6.00 -0.61 2.39; Al -6.01 -0.61 2.39; Al 6.01 -0.61 -2.40; Al -6.01 -0.61 -2.40; Al -0.01 5.07 4.30; Al 0.00 5.07 -4.31; Al -0.01 -3.79 5.58; Al 0.00 -3.79 -5.59; Al 1.99 -1.89 6.21; Al -2.01 -1.89 6.21; Al 1.99 -1.89 -6.22; Al -2.00 -1.89 -6.22; Al -0.01 0.01 6.83; Al -0.01 0.01 -6.84; Al 3.98 2.52 5.56; Al 3.98 2.52 -5.57; Al -3.99 2.52 5.56; Al -3.99 2.52 -5.57; Al 5.98 0.64 4.95; Al -5.99 0.64 4.95; Al 5.99 0.64 -4.96; Al -5.99 0.64 -4.96; Al 1.99 4.43 6.21; Al 1.99 4.43 -6.22; Al -2.01 4.43 6.22; Al -2.01 4.43 -6.22; Al 3.98 0.01 6.84; Al 3.98 0.01 -6.84; Al -4.00 0.01 6.84; Al -4.00 0.01 -6.85; Al 1.99 1.90 7.48; Al -2.01 1.90 7.48; Al 2.00 1.90 -7.48; Al -2.01 1.90 -7.48; Al -0.01 -2.51 8.11; Al -0.01 -2.51 -8.12; Al 1.99 -4.41 7.48; Al -2.01 -4.41 7.48; Al 1.99 -4.41 -7.49; Al -2.01 -4.41 -7.49; Al -0.01 3.80 8.11; Al -0.01 3.80 -8.11; Al 1.98 -0.61 8.74; Al -2.01 -0.61 8.74; Al 1.99 -0.61 -8.74; Al -2.01 -0.61 -8.74; Al -0.01 -6.31 6.83; Al -0.01 -6.31 -6.84; Al 3.98 -2.52 8.10; Al 3.98 -2.52 -8.11; Al -4.01 -2.51 8.10; Al -4.01 -2.52 -8.11; Al -0.01 1.28 9.37; Al -0.02 1.28 -9.38; Al 3.98 1.28 9.38; Al 3.98 1.28 -9.38; Al -4.01 1.28 9.37; Al -4.01 1.28 -9.38; Al 5.98 -0.62 8.74; Al 5.98 -0.61 -8.75; Al -6.00 -0.61 8.74; Al -6.00 -0.61 -8.75; Al -0.01 -5.04 9.37; Al -0.01 -5.03 -9.38; Al -0.02 -1.26 10.60; Al -0.01 -1.26 -10.60; Al 1.98 -3.15 10.02; Al 1.98 -3.15 -10.03; Al 1.98 3.17 10.02; Al -2.01 -3.15 10.02; Al -2.01 3.17 10.02; Al 1.98 3.17 -10.03; Al -2.01 -3.15 -10.03; Al -2.02 3.17 -10.03; Al 3.98 -1.27 10.60; Al 3.98 -1.26 -10.60; Al -4.01 -1.26 10.60; Al -4.01 -1.26 -10.60; Al 1.98 0.67 11.28; Al -2.01 0.67 11.28; Al 1.98 0.67 -11.29; Al -2.02 0.67 -11.28; Al -0.01 5.05 10.60; Al -0.02 5.05 -10.60; Al -0.02 2.53 11.94; Al -0.02 2.53 -11.95; Al -0.02 -3.79 11.94; Al -0.02 -3.79 -11.95; Al 5.97 0.67 11.28; Al 5.97 0.67 -11.29; Al -6.01 0.67 11.28; Al -6.01 0.67 -11.29; Al 1.98 -1.90 12.53; Al -2.02 -1.90 12.53; Al 1.98 -1.90 -12.54; Al -2.02 -1.90 -12.54; Al 3.97 2.53 11.94; Al 3.98 2.53 -11.95; Al -4.01 2.53 11.94; Al -4.01 2.53 -11.95; Al -0.02 0.05 13.04; Al -0.02 0.05 -13.04; Al 1.98 4.42 12.53; Al -2.02 4.42 12.53; Al 1.98 4.42 -12.54; Al -2.02 4.42 -12.54; Al 3.98 0.05 13.04; Al 3.98 0.05 -13.04; Al -4.01 0.05 13.04; Al -4.01 0.05 -13.04; Al -0.02 -6.27 13.04; Al -0.02 -6.27 -13.04; Al -0.02 -2.43 14.32; Al 1.98 1.83 14.32; Al -2.02 1.83 14.32; Al -0.02 3.88 14.32; Al 3.98 -2.43 14.32; Al -4.01 -2.43 14.32; Al 1.98 -4.49 14.32; Al -2.02 -4.49 14.32"}, "notes_on_the_results": {"doubts": ["In our tests transition metals in aluminium still felt their images in cells of this size, so the values may be off by about 0.1 eV, which can be all of a weak binding."]}, "run_times": ["relaxations with the learned potential PET-MAD, which propose the guest's sites, 3 runs (176 to 256 atoms): 210 to 585 s each on 16 vCPUs (AMD EPYC).", "r²SCAN relaxation in our DFT code, 20 runs (176 to 257 atoms): 44 to 241 s each on 8 vCPUs (AMD EPYC, AMD EPYC 9755, Intel Xeon).", "r²SCAN single point, with a search for lower electronic states, in our DFT code, 2 runs (256 atoms): 177 to 189 s each on 32 vCPUs (Intel Xeon).", "PBEsol stresses of the perfect crystal, for its lattice, in our DFT code (1 atoms): 4 s on 16 vCPUs (AMD EPYC).", "PBEsol single point, with a search for lower electronic states, in our DFT code, 3 runs (176 to 256 atoms): 13 to 17 s each on one H100.", "RPBE stresses of the perfect crystal, for its lattice, in our DFT code (1 atoms): 4 s on 16 vCPUs (AMD EPYC).", "RPBE single point, with a search for lower electronic states, in our DFT code, 3 runs (176 to 256 atoms): 14 to 16 s each on one H100.", "r²SCAN single point, with a search for lower electronic states, in our DFT code, 10 runs (176 atoms): 173 to 520 s each on 16 vCPUs (AMD EPYC, Intel Xeon).", "PBEsol single point, with a search for lower electronic states, in our DFT code, 4 runs (176 atoms): 163 to 292 s each on 16 vCPUs (AMD EPYC, Intel Xeon).", "RPBE single point, with a search for lower electronic states, in our DFT code, 4 runs (176 atoms): 108 to 491 s each on 16 vCPUs (AMD EPYC, Intel Xeon).", "r²SCAN single point, with a search for lower electronic states, in our DFT code (176 atoms): 19 s on one H100."]}